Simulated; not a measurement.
{"subject": "Diffusion of H as an interstitial, at charge 0, along the Σ13 (510)[001] symmetric tilt boundary of Si (diamond)", "series": ["Interstitials diffusing along the Σ13 (510)[001] symmetric tilt boundary of Si (diamond), in which the moving element or its charge changes", "Diffusion of H as an interstitial, at charge 0, along grain boundaries of Si (diamond), in which the boundary changes"], "method": "Plane-wave PAW r²SCAN, at a cutoff of 510 eV, with no spin–orbit coupling, zero-point energy, tunnelling or entropy. The periodic cell has 232 sites and one defect, 10.9 Å from its images. Its size is fixed, as are the atoms at its second boundary, 15.7 Å away. The perfect crystal's cell has 216 sites, and meshes that are about as dense. A learned potential proposed the defect's forms and the hops between them, some of several atoms at once, within about 4.5 Å of the boundary. An optimiser of ours then relaxed on r²SCAN's forces the forms that might be lowest, and the forms and saddles of the lowest routes, aiming at 0.03 eV/Å, on 4 k-points and with a Gaussian smearing of 0.01 eV. For some lesser hop it found only a path that stays under the route's top, and no saddle. Hops in which atoms pass from site to site in a ring round the cell were left out. Each relaxed hop was traced from end to end, in steps that move no atom by more than about 0.7 Å, so a short one may have no points but its ends and its top. No frequencies were calculated. Each energy is a single point on 4 k-points, with a search for lower electronic states, extrapolated from a smearing of 0.01 eV. In the hybrids that search is the program's lighter one. The other methods are such single points on r²SCAN's deciding structures, on 4 k-points, scaled to their own volume of Si: HSE06 (480 eV, lengths × 0.999), DD-PBE0 (480 eV, lengths × 1.0024) and PBEsol (480 eV, lengths × 0.9978). Lengths, charges and moments are r²SCAN's. DD-PBE0 is a dielectric-dependent hybrid, whose share of exact exchange, 0.085, is one over r²SCAN's electronic permittivity of the host. Levels are means over the k-points, counted from the perfect crystal's valence edge. One with little share near the defect is the host's. A route is a chain of hops that carries H on without end, at least partly along the named direction, and its migration barrier is its highest point over that defect's lowest form. Each migration barrier counts from the lowest state in its own cell, so where the boundary binds the mover it can have a higher one than the crystal and still carry more.", "known_errors": "In random cases with a gap, a second search, twice as hard and on another potential, changed the easiest direction's value by 0.14 eV on average (10% of the mean value), and by over 0.1 eV in 2 of 12, and the other direction's by 0.05 eV on average (3% of the mean value), and by over 0.1 eV in 1 of 10. In tests, mostly of metals' grain boundaries, a new search in a cell of about twice the area changed the easiest direction's value by 0.15 eV on average (8% of the mean value), and by over 0.1 eV in 7 of 12, and the other direction's by 0.13 eV on average (6% of the mean value), and by over 0.1 eV in 3 of 11. One ordered boundary or interface at 0 K isn't a real one, which is more disordered and has many routes.", "lab_check": "Too few measurements could be compared to pass or fail our migration barriers in semiconductors. The mean error of r²SCAN was 1.39 eV for 5 activation energies of guests in polycrystalline Si, two of them of one guest (51% of their size, with 4 of ours too low). A dopant's measured one includes the cost of forming the defect that carries it, which a migration barrier doesn't. Counted instead from the dopant on its site, as we did only afterwards, As's two values are 30 and 33% too low.", "clean_boundary": {"method": "r²SCAN", "crystal": "diamond", "sigma": 13, "disorientation_deg": 22.62, "energy_J_m2": 0.705, "excess_volume_A": 0.25, "work_of_separation_J_m2": 2.79, "roomiest_hole_radius_A": 2.68, "roomiest_hole_radius_in_the_bulk_A": 2.36, "repeat_in_coincidence_cells": 1, "found_by": "A search of 2,244 trials on interatomic potentials, ranked by the learned PET-MAD, varied the grains' slide, the boundary's number of atoms and its repeat, at the crystal's composition. r²SCAN relaxed the lowest candidates, and this is the lowest of those that ended soundly, or the simplest that ties with it. Another form lies within 3% of its energy.", "parted_faces": "That work of separation is to the faces that its cut leaves. "}, "gap_of_the_perfect_crystal_eV": {"r²SCAN": 0.77, "HSE06": 1.14, "DD-PBE0": 0.99, "PBEsol": 0.47}, "doubts": ["Some of these results are doubtful; see the notes after them."], "in_the_perfect_crystal": [{"defect": "H as an interstitial", "searched": {"PET-MAD": {"starts": 51, "forms": 2, "paths": 10}, "r²SCAN": {"forms": 1, "paths": 1}}, "forms": [{"form": "A", "H": {"neighbours_A": {"Si": [1.62, 1.62]}, "next_atom_beyond_those_A": 3.05, "Voronoi_volume_A3": 18.7, "moment_muB": 0.02}, "levels": {"r²SCAN": {"highest_filled": {"eV": 0.7, "share_near_the_defect": 0.43}, "lowest_empty": {"eV": 0.92, "share_near_the_defect": 0.15}, "cell_moment_muB": 1.0}, "HSE06": {"highest_filled": {"eV": 0.96, "share_near_the_defect": 0.46}, "lowest_empty": {"eV": 1.29, "share_near_the_defect": 0.14}, "cell_moment_muB": 1.0}}, "over_the_lowest_form_eV": {"r²SCAN": 0.0}}], "main_hops": [{"hop": 1, "between_forms": ["A", "A"], "atoms_that_move_A": [["H", 1.93]], "H_at_the_top": {"neighbours_A": {"Si": [1.65, 1.65]}, "next_atom_beyond_those_A": 2.4, "Voronoi_volume_A3": 14.8, "Bader_charge_e": -0.8, "moment_muB": 0.03}, "levels": {"r²SCAN": {"highest_filled": {"eV": 0.89, "share_near_the_defect": 0.2}, "lowest_empty": {"eV": 0.95, "share_near_the_defect": 0.1}, "cell_moment_muB": 0.47}, "HSE06": {"highest_filled": {"eV": 1.07, "share_near_the_defect": 0.43}, "lowest_empty": {"eV": 1.29, "share_near_the_defect": 0.13}, "cell_moment_muB": 1.0}}, "top_over_its_two_ends_eV": {"r²SCAN": [0.39, 0.39]}, "top_over_the_lowest_form_eV": {"r²SCAN": 0.39}}], "lowest_route_in_any_direction": {"hops_in_a_repeat": 2, "repeat_A": 3.85, "highest_hop": 1, "migration_barrier_eV": {"r²SCAN": 0.39, "HSE06": 0.4, "DD-PBE0": 0.39, "PBEsol": 0.23}}}], "at_the_boundary": [{"defect": "H as an interstitial", "searched": {"PET-MAD": {"starts": 170, "forms": 64, "paths": 528}, "r²SCAN": {"forms": 9, "paths": 7, "further_tops_looked_at": 8}}, "forms": [{"form": "A", "H": {"height_A": 0.34, "neighbours_A": {"Si": [1.68, 1.73]}, "next_atom_beyond_those_A": 3.0, "Voronoi_volume_A3": 19.9, "moment_muB": 0.03}, "levels": {"r²SCAN": {"highest_filled": {"eV": 0.45, "share_near_the_defect": 0.52}, "lowest_empty": {"eV": 0.91, "share_near_the_defect": 0.28}, "cell_moment_muB": 1.0}, "HSE06": {"highest_filled": {"eV": 0.6, "share_near_the_defect": 0.54}, "lowest_empty": {"eV": 1.28, "share_near_the_defect": 0.27}, "cell_moment_muB": 1.0}}, "over_the_lowest_form_eV": {"r²SCAN": 0.0}}, {"form": "B", "H": {"height_A": 0.83, "neighbours_A": {"Si": [1.59, 1.85]}, "next_atom_beyond_those_A": 2.97, "Voronoi_volume_A3": 19.3, "moment_muB": 0.03}, "levels": {"r²SCAN": {"highest_filled": {"eV": 0.52, "share_near_the_defect": 0.46}, "lowest_empty": {"eV": 0.93, "share_near_the_defect": 0.2}, "cell_moment_muB": 1.0}}, "over_the_lowest_form_eV": {"r²SCAN": 0.06}}, {"form": "C", "H": {"height_A": 1.08, "neighbours_A": {"Si": [1.57]}, "next_atom_beyond_those_A": 2.55, "Voronoi_volume_A3": 17.1, "Bader_charge_e": -0.57, "moment_muB": 0.1}, "levels": {"r²SCAN": {"highest_filled": {"eV": -0.19, "share_near_the_defect": 0.29}, "lowest_empty": {"eV": 0.27, "share_near_the_defect": 0.35}, "cell_moment_muB": 1.0}}, "over_the_lowest_form_eV": {"r²SCAN": 0.39}}, {"form": "D", "H": {"height_A": 0.52, "neighbours_A": {"Si": [1.56]}, "next_atom_beyond_those_A": 2.43, "Voronoi_volume_A3": 15.6, "Bader_charge_e": -0.58, "moment_muB": 0.09}, "levels": {"r²SCAN": {"highest_filled": {"eV": 0.03, "share_near_the_defect": 0.44}, "lowest_empty": {"eV": 0.46, "share_near_the_defect": 0.44}, "cell_moment_muB": 1.0}}, "over_the_lowest_form_eV": {"r²SCAN": 0.41}}, {"form": "E", "H": {"height_A": 0.54, "neighbours_A": {"Si": [1.63, 1.66]}, "next_atom_beyond_those_A": 2.98, "Voronoi_volume_A3": 19.9, "moment_muB": 0.0}, "levels": {"r²SCAN": {"highest_filled": {"eV": 0.81, "share_near_the_defect": 0.33}, "lowest_empty": {"eV": 1.0, "share_near_the_defect": 0.07}}}, "over_the_lowest_form_eV": {"r²SCAN": 0.42}}, {"form": "F", "H": {"height_A": 1.24, "neighbours_A": {"Si": [1.57]}, "next_atom_beyond_those_A": 2.46, "Voronoi_volume_A3": 15.7, "Bader_charge_e": -0.56, "moment_muB": 0.09}, "levels": {"r²SCAN": {"highest_filled": {"eV": -0.1, "share_near_the_defect": 0.34}, "lowest_empty": {"eV": 0.34, "share_near_the_defect": 0.36}, "cell_moment_muB": 1.0}}, "over_the_lowest_form_eV": {"r²SCAN": 0.46}}, {"form": "G", "H": {"height_A": 0.4, "neighbours_A": {"Si": [1.6]}, "next_atom_beyond_those_A": 2.46, "Voronoi_volume_A3": 15.0, "Bader_charge_e": -0.52, "moment_muB": 0.11}, "levels": {"r²SCAN": {"highest_filled": {"eV": -0.16, "share_near_the_defect": 0.38}, "lowest_empty": {"eV": 0.27, "share_near_the_defect": 0.42}, "cell_moment_muB": 1.0}}, "over_the_lowest_form_eV": {"r²SCAN": 0.57}}], "main_hops": [{"hop": 1, "between_forms": ["A", "D"], "atoms_that_move_A": [["H", 1.51]], "H_at_the_top": {"height_A": 0.55, "neighbours_A": {"Si": [1.54]}, "next_atom_beyond_those_A": 2.32, "Voronoi_volume_A3": 16.0, "moment_muB": 0.08}, "levels": {"r²SCAN": {"highest_filled": {"eV": 0.12, "share_near_the_defect": 0.54}, "lowest_empty": {"eV": 0.63, "share_near_the_defect": 0.51}, "cell_moment_muB": 1.0}}, "top_over_its_two_ends_eV": {"r²SCAN": [0.42, 0.01]}, "top_over_the_lowest_form_eV": {"r²SCAN": 0.42}}, {"hop": 2, "between_forms": ["A", "C"], "atoms_that_move_A": [["H", 2.6]], "H_at_the_top": {"height_A": 0.28, "neighbours_A": {"Si": [1.67, 1.99]}, "next_atom_beyond_those_A": 2.71, "Voronoi_volume_A3": 16.1, "Bader_charge_e": -0.5, "moment_muB": 0.14}, "levels": {"r²SCAN": {"highest_filled": {"eV": -0.21, "share_near_the_defect": 0.42}, "lowest_empty": {"eV": 0.22, "share_near_the_defect": 0.54}, "cell_moment_muB": 1.0}}, "top_over_its_two_ends_eV": {"r²SCAN": [0.58, 0.19]}, "top_over_the_lowest_form_eV": {"r²SCAN": 0.58}}, {"hop": 3, "between_forms": ["E", "C"], "atoms_that_move_A": [["H", 1.81]], "H_at_the_top": {"height_A": 0.93, "neighbours_A": {"Si": [1.53, 2.01]}, "next_atom_beyond_those_A": 2.84, "Voronoi_volume_A3": 18.2, "moment_muB": 0.05}, "levels": {"r²SCAN": {"highest_filled": {"eV": 0.4, "share_near_the_defect": 0.49}, "lowest_empty": {"eV": 0.93, "share_near_the_defect": 0.26}, "cell_moment_muB": 1.0}}, "top_over_its_two_ends_eV": {"r²SCAN": [0.18, 0.21]}, "top_over_the_lowest_form_eV": {"r²SCAN": 0.59}}, {"hop": 4, "between_forms": ["B", "G"], "atoms_that_move_A": [["H", 2.03]], "H_at_the_top": {"height_A": 0.63, "neighbours_A": {"Si": [1.57, 2.02]}, "next_atom_beyond_those_A": 2.68, "Voronoi_volume_A3": 14.6, "Bader_charge_e": -0.65, "moment_muB": 0.1}, "levels": {"r²SCAN": {"highest_filled": {"eV": 0.01, "share_near_the_defect": 0.5}, "lowest_empty": {"eV": 0.53, "share_near_the_defect": 0.5}, "cell_moment_muB": 1.0}}, "top_over_its_two_ends_eV": {"r²SCAN": [0.54, 0.03]}, "top_over_the_lowest_form_eV": {"r²SCAN": 0.6}}, {"hop": 5, "between_forms": ["B", "F"], "atoms_that_move_A": [["H", 2.1]], "H_at_the_top": {"height_A": 1.17, "neighbours_A": {"Si": [1.9, 1.94]}, "next_atom_beyond_those_A": 2.51, "Voronoi_volume_A3": 15.5, "Bader_charge_e": -0.34, "moment_muB": 0.11}, "levels": {"r²SCAN": {"highest_filled": {"eV": -0.02, "share_near_the_defect": 0.47}, "lowest_empty": {"eV": 0.33, "share_near_the_defect": 0.49}, "cell_moment_muB": 1.0}, "HSE06": {"highest_filled": {"eV": 0.04, "share_near_the_defect": 0.49}, "lowest_empty": {"eV": 0.63, "share_near_the_defect": 0.51}, "cell_moment_muB": 1.0}}, "top_over_its_two_ends_eV": {"r²SCAN": [0.55, 0.16]}, "top_over_the_lowest_form_eV": {"r²SCAN": 0.62}}, {"hop": 6, "between_forms": ["D", "G"], "atoms_that_move_A": [["H", 0.84]], "H_at_the_top": {"height_A": 0.43, "neighbours_A": {"Si": [1.87, 2.0]}, "next_atom_beyond_those_A": 2.48, "Voronoi_volume_A3": 14.9, "Bader_charge_e": -0.33, "moment_muB": 0.12}, "levels": {"r²SCAN": {"highest_filled": {"eV": -0.13, "share_near_the_defect": 0.42}, "lowest_empty": {"eV": 0.24, "share_near_the_defect": 0.45}, "cell_moment_muB": 1.0}, "HSE06": {"highest_filled": {"eV": -0.06, "share_near_the_defect": 0.43}, "lowest_empty": {"eV": 0.55, "share_near_the_defect": 0.46}, "cell_moment_muB": 1.0}}, "top_over_its_two_ends_eV": {"r²SCAN": [0.24, 0.08]}, "top_over_the_lowest_form_eV": {"r²SCAN": 0.65}}, {"hop": 7, "between_forms": ["E", "F"], "atoms_that_move_A": [["H", 1.75]], "H_at_the_top": {"height_A": 1.0, "neighbours_A": {"Si": [1.54, 2.02]}, "next_atom_beyond_those_A": 2.71, "Voronoi_volume_A3": 16.8, "moment_muB": 0.06}, "levels": {"r²SCAN": {"highest_filled": {"eV": 0.4, "share_near_the_defect": 0.58}, "lowest_empty": {"eV": 0.87, "share_near_the_defect": 0.38}, "cell_moment_muB": 1.0}, "HSE06": {"highest_filled": {"eV": 0.54, "share_near_the_defect": 0.6}, "lowest_empty": {"eV": 1.23, "share_near_the_defect": 0.39}, "cell_moment_muB": 1.0}}, "top_over_its_two_ends_eV": {"r²SCAN": [0.29, 0.24]}, "top_over_the_lowest_form_eV": {"r²SCAN": 0.7}}], "lowest_route_along_[001]": {"hops_in_a_repeat": 4, "repeat_A": {"[001]": 5.44, "[1-50]": 0.0}, "highest_hop": 7, "migration_barrier_eV": {"r²SCAN": 0.7, "HSE06": 0.67, "DD-PBE0": 0.65, "PBEsol": 0.54}}, "lowest_route_along_[1-50]": {"hops_in_a_repeat": 10, "repeat_A": {"[001]": 0.0, "[1-50]": 13.88}, "highest_hop": 6, "migration_barrier_eV": {"r²SCAN": 0.65, "HSE06": 0.63, "DD-PBE0": 0.58, "PBEsol": 0.38}}}], "result": {"in the perfect crystal": {"migration_barrier_eV": {"r²SCAN": 0.39, "HSE06": 0.4, "DD-PBE0": 0.39, "PBEsol": 0.23}}, "along [001]": {"migration_barrier_eV": {"r²SCAN": 0.7, "HSE06": 0.67, "DD-PBE0": 0.65, "PBEsol": 0.54}}, "along [1-50]": {"migration_barrier_eV": {"r²SCAN": 0.65, "HSE06": 0.63, "DD-PBE0": 0.58, "PBEsol": 0.38}}, "segregation_energy_eV_negative_if_bound": {"r²SCAN": -0.74, "HSE06": -0.77, "DD-PBE0": -0.71, "PBEsol": -0.55}, "easiest_top_over_the_lowest_state_in_the_perfect_crystal_eV": {"r²SCAN": -0.09, "HSE06": -0.13, "DD-PBE0": -0.12, "PBEsol": -0.17}, "easiest_direction_less_the_perfect_crystal_eV": {"r²SCAN": 0.26, "HSE06": 0.24, "DD-PBE0": 0.2, "PBEsol": 0.15}, "agreement": "The methods agree on the sign. In r²SCAN, HSE06, DD-PBE0 and PBEsol the migration barrier is higher along the boundary. They span 0.11 eV, or 42% of the largest.", "with_the_segregation_energy_counted": {"about": "That difference plus the segregation energy is the change in the activation energy of the flux that this defect carries, while it's dilute and in equilibrium with the perfect crystal. A strongly bound one soon fills its sites, and then gains less. Another defect may carry more.", "easiest_direction_less_the_perfect_crystal_eV": {"r²SCAN": -0.48, "HSE06": -0.53, "DD-PBE0": -0.51, "PBEsol": -0.4}, "agreement": "The methods agree on the sign. In r²SCAN, HSE06, DD-PBE0 and PBEsol that flux has a lower activation energy along the boundary. They span 0.13 eV, or 25% of the largest."}, "log10_rates": {"about": "The common logarithm of (kT/h) exp(−E/kT), per second, with that migration barrier as E. The prefactor is assumed, and entropies and correlation are left out, so it may be off by a few powers of ten. It's for a defect that is already there.", "at_400_C": {"easiest direction": {"r²SCAN": 8.3, "HSE06": 8.4, "DD-PBE0": 8.8, "PBEsol": 10.3, "spread": 2.0}, "perfect crystal": {"r²SCAN": 10.2, "HSE06": 10.2, "DD-PBE0": 10.2, "PBEsol": 11.4, "spread": 1.2}}, "at_1000_C": {"easiest direction": {"r²SCAN": 10.9, "HSE06": 10.9, "DD-PBE0": 11.1, "PBEsol": 11.9, "spread": 1.0}, "perfect crystal": {"r²SCAN": 11.9, "HSE06": 11.8, "DD-PBE0": 11.9, "PBEsol": 12.5, "spread": 0.7}}}}, "structures": {"of": "H as an interstitial, at the boundary, relaxed in r²SCAN", "cell_A": [[10.8885, 0.0, 0.0], [5.4442, 13.8801, 0.0], [0.0, 0.0, 31.4618]], "boundary_at_z_A": 15.73, "symbols": "Si Si Si Si Si Si Si Si Si Si Si Si Si Si Si Si Si Si Si Si Si Si Si Si Si Si Si Si Si Si Si Si Si Si Si Si Si Si Si Si Si Si Si Si Si Si Si Si Si Si Si Si Si Si Si Si Si Si Si Si Si Si Si Si Si Si Si Si Si Si Si Si Si Si Si Si Si Si Si Si Si Si Si Si Si Si Si Si Si Si Si Si Si Si Si Si Si Si Si Si Si Si Si Si Si Si Si Si Si Si Si Si Si Si Si Si Si Si Si Si Si Si Si Si Si Si Si Si Si Si Si Si Si Si Si Si Si Si Si Si Si Si Si Si Si Si Si Si Si Si Si Si Si Si Si Si Si Si Si Si Si Si Si Si Si Si Si Si Si Si Si Si Si Si Si Si Si Si Si Si Si Si Si Si Si Si Si Si Si Si Si Si Si Si Si Si Si Si Si Si Si Si Si Si Si Si Si Si Si Si Si Si Si Si Si Si Si Si Si Si Si Si Si Si Si Si Si Si Si Si Si Si H", "lowest_form_A": [[5.05, 6.43, 0.22], [0.36, 10.15, 0.28], [4.03, 8.54, 0.52], [3.3, 4.96, 0.94], [0.46, 2.3, 1.01], [1.53, 6.3, 1.74], [2.56, 12.92, 1.99], [0.16, 5.98, 29.47], [1.19, 13.24, 29.72], [2.26, 9.24, 30.45], [4.87, 11.9, 30.52], [4.14, 1.6, 30.94], [2.37, 3.21, 31.18], [3.12, 13.37, 31.24], [10.49, 6.43, 0.22], [5.8, 10.15, 0.28], [9.47, 8.54, 0.52], [8.74, 4.96, 0.94], [5.91, 2.3, 1.01], [6.97, 6.3, 1.74], [8.01, 12.92, 1.99], [5.6, 5.98, 29.47], [6.64, 13.24, 29.72], [7.7, 9.24, 30.45], [10.32, 11.9, 30.52], [9.58, 1.6, 30.94], [7.81, 3.21, 31.18], [8.56, 13.37, 31.24], [0.86, 11.2, 2.31], [4.54, 3.7, 2.41], [2.96, 8.03, 2.61], [1.58, 1.04, 2.75], [4.43, 12.28, 3.32], [0.36, 5.31, 3.49], [1.79, 9.67, 3.83], [3.05, 2.58, 3.84], [4.37, 6.99, 4.3], [0.25, 0.06, 4.41], [3.16, 11.19, 4.97], [1.76, 4.23, 4.98], [0.34, 8.58, 5.36], [4.37, 1.6, 5.53], [1.7, 12.82, 5.94], [3.08, 5.91, 5.96], [0.34, 3.2, 6.56], [4.5, 10.14, 6.56], [1.68, 7.5, 7.0], [3.04, 0.5, 7.1], [4.43, 4.85, 7.56], [0.38, 11.78, 7.61], [3.09, 9.07, 8.1], [1.7, 2.11, 8.16], [0.31, 6.46, 8.61], [4.41, 13.33, 8.72], [1.77, 10.7, 9.16], [3.06, 3.76, 9.15], [0.35, 1.05, 9.76], [4.42, 8.03, 9.75], [1.65, 5.35, 10.17], [3.07, 12.26, 10.36], [4.48, 2.73, 10.74], [0.43, 9.66, 10.75], [2.96, 6.92, 11.27], [1.64, 13.85, 11.44], [0.25, 4.37, 11.79], [4.51, 11.16, 11.9], [3.09, 1.66, 12.24], [1.71, 8.56, 12.4], [4.28, 5.94, 12.93], [0.23, 12.82, 13.12], [1.7, 3.24, 13.21], [3.59, 9.63, 13.42], [5.28, 7.9, 13.74], [4.26, 0.68, 14.01], [2.84, 4.84, 14.47], [0.57, 1.98, 14.78], [1.31, 12.26, 15.2], [3.09, 10.67, 15.45], [2.34, 0.54, 15.52], [0.36, 7.5, 15.96], [5.46, 3.6, 16.25], [1.34, 5.39, 16.24], [2.16, 8.92, 16.68], [4.99, 11.6, 16.75], [3.93, 7.57, 17.47], [2.91, 0.97, 17.74], [4.63, 2.64, 18.16], [0.92, 10.2, 18.16], [2.5, 5.85, 18.32], [3.88, 12.84, 18.49], [1.03, 1.61, 19.06], [5.08, 8.57, 19.22], [3.66, 4.22, 19.59], [2.41, 11.31, 19.6], [1.09, 6.89, 20.02], [5.21, 13.83, 20.15], [2.3, 2.7, 20.72], [3.69, 9.65, 20.72], [5.11, 5.31, 21.11], [1.08, 12.26, 21.3], [3.75, 1.06, 21.69], [2.37, 7.98, 21.7], [5.11, 10.69, 22.3], [0.96, 3.75, 22.32], [3.76, 6.39, 22.75], [2.41, 13.38, 22.84], [1.02, 9.02, 23.31], [5.08, 2.11, 23.35], [2.36, 4.83, 23.86], [3.74, 11.78, 23.9], [5.13, 7.44, 24.36], [1.04, 0.55, 24.47], [3.68, 3.19, 24.9], [2.38, 10.13, 24.9], [5.09, 12.84, 25.5], [1.02, 5.87, 25.52], [3.79, 8.54, 25.93], [2.38, 1.63, 26.1], [0.96, 11.16, 26.48], [5.01, 4.24, 26.48], [2.47, 7.0, 27.05], [3.8, 0.04, 27.17], [5.11, 9.51, 27.62], [0.94, 2.73, 27.63], [2.36, 12.24, 27.97], [3.74, 5.34, 28.14], [1.14, 7.98, 28.71], [5.21, 1.09, 28.85], [3.62, 10.63, 29.05], [1.86, 4.25, 29.15], [6.31, 11.2, 2.31], [9.99, 3.7, 2.41], [8.4, 8.03, 2.61], [7.03, 1.04, 2.75], [9.88, 12.28, 3.32], [5.81, 5.31, 3.49], [7.23, 9.67, 3.84], [8.5, 2.58, 3.85], [9.81, 6.99, 4.29], [5.7, 0.06, 4.41], [8.6, 11.18, 4.98], [7.2, 4.22, 4.98], [5.79, 8.58, 5.37], [9.82, 1.6, 5.54], [7.15, 12.82, 5.95], [8.52, 5.9, 5.96], [5.78, 3.19, 6.55], [9.94, 10.14, 6.57], [7.13, 7.5, 7.0], [8.48, 0.5, 7.1], [9.86, 4.85, 7.56], [5.82, 11.77, 7.6], [8.54, 9.06, 8.12], [7.13, 2.1, 8.14], [5.76, 6.45, 8.62], [9.85, 13.34, 8.72], [7.22, 10.7, 9.15], [8.47, 3.75, 9.13], [5.8, 1.05, 9.76], [9.87, 8.02, 9.78], [7.09, 5.35, 10.2], [8.51, 12.26, 10.35], [9.88, 2.71, 10.69], [5.87, 9.64, 10.74], [8.41, 6.89, 11.31], [7.1, 13.85, 11.43], [5.76, 4.37, 11.89], [9.94, 11.17, 11.9], [8.53, 1.65, 12.24], [7.14, 8.55, 12.4], [9.75, 5.91, 12.96], [5.7, 12.8, 13.11], [7.27, 3.27, 13.32], [9.02, 9.63, 13.41], [10.73, 7.92, 13.73], [9.71, 0.63, 13.98], [8.66, 4.66, 14.7], [6.1, 1.93, 14.81], [6.76, 12.3, 15.22], [8.53, 10.68, 15.45], [7.82, 0.46, 15.51], [5.85, 7.42, 15.96], [10.52, 3.73, 16.01], [6.99, 5.37, 16.3], [7.58, 8.92, 16.68], [10.44, 11.58, 16.75], [9.37, 7.64, 17.5], [8.34, 0.96, 17.73], [10.03, 2.68, 18.04], [6.34, 10.19, 18.15], [8.0, 5.9, 18.39], [9.32, 12.83, 18.49], [6.5, 1.55, 19.12], [10.55, 8.6, 19.25], [9.13, 4.21, 19.58], [7.84, 11.3, 19.59], [6.53, 6.91, 20.04], [10.64, 13.79, 20.18], [7.76, 2.7, 20.74], [9.14, 9.66, 20.74], [10.56, 5.3, 21.11], [6.52, 12.28, 21.28], [9.21, 1.06, 21.7], [7.82, 7.98, 21.71], [10.55, 10.68, 22.32], [6.4, 3.75, 22.31], [9.21, 6.38, 22.74], [7.85, 13.38, 22.85], [6.47, 9.04, 23.31], [10.53, 2.11, 23.36], [7.8, 4.83, 23.86], [9.19, 11.78, 23.91], [10.57, 7.43, 24.37], [6.48, 0.55, 24.46], [9.12, 3.19, 24.9], [7.82, 10.13, 24.9], [10.54, 12.84, 25.5], [6.47, 5.87, 25.52], [9.24, 8.54, 25.93], [7.83, 1.63, 26.1], [6.4, 11.16, 26.48], [10.46, 4.24, 26.48], [7.91, 7.0, 27.05], [9.24, 0.04, 27.17], [10.56, 9.51, 27.61], [6.38, 2.73, 27.63], [7.8, 12.25, 27.98], [9.18, 5.34, 28.14], [6.59, 7.98, 28.71], [10.65, 1.08, 28.85], [9.07, 10.63, 29.05], [7.3, 4.26, 29.15], [4.11, 4.1, 15.39]], "top_of_the_easiest_route_A": [[5.05, 6.43, 0.22], [0.36, 10.15, 0.28], [4.03, 8.54, 0.52], [3.3, 4.96, 0.94], [0.46, 2.3, 1.01], [1.53, 6.3, 1.74], [2.56, 12.92, 1.99], [0.16, 5.98, 29.47], [1.19, 13.24, 29.72], [2.26, 9.24, 30.45], [4.87, 11.9, 30.52], [4.14, 1.6, 30.94], [2.37, 3.21, 31.18], [3.12, 13.37, 31.24], [10.49, 6.43, 0.22], [5.8, 10.15, 0.28], [9.47, 8.54, 0.52], [8.74, 4.96, 0.94], [5.91, 2.3, 1.01], [6.97, 6.3, 1.74], [8.01, 12.92, 1.99], [5.6, 5.98, 29.47], [6.64, 13.24, 29.72], [7.7, 9.24, 30.45], [10.32, 11.9, 30.52], [9.58, 1.6, 30.94], [7.81, 3.21, 31.18], [8.56, 13.37, 31.24], [0.86, 11.2, 2.31], [4.55, 3.7, 2.41], [2.96, 8.02, 2.61], [1.58, 1.04, 2.75], [4.43, 12.28, 3.32], [0.37, 5.31, 3.49], [1.79, 9.67, 3.83], [3.05, 2.57, 3.85], [4.37, 6.98, 4.3], [0.26, 0.06, 4.42], [3.16, 11.18, 4.99], [1.76, 4.22, 4.98], [0.34, 8.58, 5.36], [4.38, 1.6, 5.53], [1.71, 12.81, 5.95], [3.08, 5.9, 5.96], [0.35, 3.19, 6.56], [4.5, 10.13, 6.58], [1.69, 7.5, 7.0], [3.04, 0.5, 7.1], [4.43, 4.84, 7.56], [0.38, 11.77, 7.61], [3.1, 9.05, 8.13], [1.71, 2.1, 8.16], [0.32, 6.46, 8.61], [4.41, 13.33, 8.72], [1.78, 10.69, 9.16], [3.07, 3.76, 9.15], [0.36, 1.04, 9.76], [4.42, 8.0, 9.79], [1.66, 5.35, 10.17], [3.08, 12.25, 10.37], [4.48, 2.72, 10.73], [0.44, 9.64, 10.75], [2.97, 6.87, 11.34], [1.64, 13.84, 11.42], [0.29, 4.39, 11.82], [4.52, 11.15, 11.91], [3.08, 1.64, 12.23], [1.71, 8.54, 12.41], [4.28, 5.84, 13.01], [0.24, 12.8, 13.11], [1.74, 3.24, 13.24], [3.59, 9.62, 13.42], [5.26, 7.87, 13.74], [4.28, 0.67, 13.97], [3.16, 4.46, 14.78], [0.48, 2.01, 14.75], [1.31, 12.28, 15.21], [3.1, 10.69, 15.44], [2.39, 0.77, 15.51], [0.43, 7.44, 15.94], [5.15, 3.74, 16.07], [1.42, 5.31, 16.27], [2.16, 8.93, 16.67], [5.0, 11.62, 16.74], [3.92, 7.58, 17.48], [2.9, 0.98, 17.76], [4.6, 2.7, 18.08], [0.91, 10.19, 18.14], [2.49, 5.86, 18.35], [3.87, 12.85, 18.49], [1.02, 1.62, 19.06], [5.08, 8.59, 19.22], [3.67, 4.23, 19.59], [2.4, 11.32, 19.58], [1.08, 6.91, 20.03], [5.19, 13.84, 20.15], [2.29, 2.71, 20.72], [3.68, 9.67, 20.72], [5.11, 5.32, 21.11], [1.07, 12.28, 21.27], [3.74, 1.07, 21.68], [2.37, 7.99, 21.7], [5.1, 10.7, 22.3], [0.95, 3.76, 22.31], [3.76, 6.4, 22.74], [2.4, 13.39, 22.84], [1.02, 9.04, 23.3], [5.07, 2.12, 23.34], [2.35, 4.84, 23.86], [3.74, 11.79, 23.9], [5.12, 7.44, 24.36], [1.03, 0.56, 24.46], [3.67, 3.2, 24.89], [2.38, 10.14, 24.9], [5.09, 12.84, 25.5], [1.02, 5.88, 25.52], [3.79, 8.54, 25.93], [2.38, 1.64, 26.1], [0.96, 11.17, 26.48], [5.01, 4.24, 26.48], [2.47, 7.0, 27.05], [3.8, 0.05, 27.16], [5.11, 9.52, 27.61], [0.93, 2.73, 27.63], [2.36, 12.25, 27.97], [3.73, 5.34, 28.14], [1.14, 7.98, 28.71], [5.21, 1.09, 28.85], [3.62, 10.64, 29.05], [1.86, 4.26, 29.15], [6.31, 11.19, 2.31], [9.99, 3.7, 2.41], [8.4, 8.02, 2.61], [7.03, 1.04, 2.75], [9.88, 12.28, 3.32], [5.81, 5.3, 3.49], [7.23, 9.67, 3.84], [8.5, 2.57, 3.85], [9.82, 6.98, 4.3], [5.7, 0.06, 4.41], [8.6, 11.18, 4.98], [7.21, 4.22, 4.98], [5.79, 8.57, 5.37], [9.82, 1.6, 5.54], [7.15, 12.81, 5.95], [8.52, 5.9, 5.96], [5.78, 3.19, 6.56], [9.94, 10.13, 6.57], [7.13, 7.49, 7.01], [8.49, 0.5, 7.1], [9.87, 4.84, 7.56], [5.82, 11.77, 7.61], [8.54, 9.05, 8.12], [7.14, 2.1, 8.15], [5.76, 6.45, 8.63], [9.85, 13.33, 8.72], [7.22, 10.68, 9.16], [8.5, 3.75, 9.15], [5.79, 1.04, 9.76], [9.87, 8.01, 9.78], [7.1, 5.34, 10.19], [8.51, 12.24, 10.36], [9.91, 2.72, 10.72], [5.88, 9.64, 10.75], [8.42, 6.9, 11.31], [7.09, 13.84, 11.42], [5.77, 4.37, 11.87], [9.95, 11.15, 11.89], [8.52, 1.64, 12.23], [7.14, 8.54, 12.42], [9.75, 5.92, 12.97], [5.69, 12.81, 13.13], [7.28, 3.26, 13.31], [9.02, 9.64, 13.43], [10.73, 7.92, 13.74], [9.66, 0.62, 13.98], [8.63, 4.67, 14.71], [6.04, 1.99, 14.79], [6.79, 12.4, 15.23], [8.53, 10.72, 15.44], [7.76, 0.51, 15.52], [5.85, 7.47, 15.95], [10.5, 3.75, 16.02], [6.89, 5.37, 16.26], [7.6, 8.94, 16.66], [10.43, 11.6, 16.75], [9.38, 7.6, 17.46], [8.33, 0.96, 17.73], [10.02, 2.69, 18.04], [6.35, 10.2, 18.14], [7.95, 5.88, 18.35], [9.31, 12.84, 18.48], [6.47, 1.6, 19.08], [10.53, 8.59, 19.22], [9.11, 4.22, 19.57], [7.84, 11.32, 19.59], [6.52, 6.91, 20.03], [10.63, 13.83, 20.15], [7.74, 2.71, 20.72], [9.13, 9.66, 20.72], [10.55, 5.31, 21.1], [6.51, 12.29, 21.27], [9.19, 1.08, 21.69], [7.81, 7.99, 21.7], [10.54, 10.69, 22.3], [6.39, 3.76, 22.31], [9.2, 6.39, 22.74], [7.84, 13.39, 22.84], [6.46, 9.05, 23.3], [10.52, 2.12, 23.35], [7.79, 4.84, 23.86], [9.18, 11.79, 23.9], [10.57, 7.44, 24.36], [6.48, 0.56, 24.46], [9.11, 3.2, 24.89], [7.82, 10.14, 24.9], [10.53, 12.84, 25.5], [6.46, 5.88, 25.52], [9.23, 8.54, 25.92], [7.82, 1.64, 26.09], [6.4, 11.17, 26.48], [10.45, 4.24, 26.48], [7.91, 7.0, 27.05], [9.24, 0.05, 27.16], [10.56, 9.52, 27.61], [6.38, 2.73, 27.63], [7.8, 12.25, 27.97], [9.18, 5.34, 28.14], [6.58, 7.98, 28.71], [10.65, 1.09, 28.85], [9.06, 10.64, 29.05], [7.3, 4.26, 29.15], [2.93, 2.54, 15.3]]}, "notes_on_the_results": {"doubts": ["For H as an interstitial, in the perfect crystal: in PBEsol, its lowest form has a filled level above the crystal's conduction edge, so the defect's own charge there may not be the cell's.", "For H as an interstitial, in the perfect crystal: in r²SCAN and PBEsol, its highest point in any direction has a filled level above the crystal's conduction edge, so the defect's own charge there may not be the cell's."]}, "run_times": ["search for forms and paths on the learned potential PET-MAD (233 atoms): 9,084 s on 16 vCPUs (AMD EPYC).", "r²SCAN relaxations of forms, paths and saddles in the DFT code, 21 runs (217 to 233 atoms): 280 to 8,225 s each on 16 vCPUs (AMD EPYC, Intel Xeon, Intel Xeon 6975P-C, Intel Xeon Platinum 8488C).", "search for forms and paths on the learned potential PET-MAD, 9 runs (217 to 233 atoms): 5 to 996 s each on 8 vCPUs (AMD EPYC, Intel Xeon).", "r²SCAN relaxations of forms, paths and saddles in the DFT code, in which at least one calculation stopped for want of memory, 4 runs: 951 to 2,547 s each on 16 vCPUs (AMD EPYC, Intel Xeon).", "r²SCAN relaxations of forms, paths and saddles in the DFT code, 4 runs (233 atoms): 824 to 1,275 s each on 32 vCPUs (AMD EPYC, Intel Xeon).", "r²SCAN single point, with a search for lower electronic states, in the DFT code, 15 runs (216 to 233 atoms): 17 to 58 s each on one H100.", "HSE06 stresses of the perfect crystal, for its lattice, in the DFT code (2 atoms): 7 s on 16 vCPUs (AMD EPYC).", "HSE06 single point, with a search for lower electronic states, in the DFT code, 4 runs (233 atoms): 79 to 93 s each on one H100.", "r²SCAN electronic permittivity of the perfect crystal (2 atoms): 3 s on 16 vCPUs (AMD EPYC).", "DD-PBE0 stresses of the perfect crystal, for its lattice, in the DFT code (2 atoms): 12 s on 16 vCPUs (AMD EPYC).", "DD-PBE0 single point, with a search for lower electronic states, in the DFT code, 4 runs (233 atoms): 75 to 103 s each on one H100.", "PBEsol stresses of the perfect crystal, for its lattice, in the DFT code (2 atoms): 3 s on 16 vCPUs (AMD EPYC).", "PBEsol single point, with a search for lower electronic states, in the DFT code, 4 runs (233 atoms): 28 to 33 s each on one H100.", "r²SCAN single point, with a search for lower electronic states, in the DFT code, 3 runs (217 to 232 atoms): 21 to 26 s each on one H200.", "HSE06 single point, with a search for lower electronic states, in the DFT code, 4 runs (216 to 232 atoms): 42 to 51 s each on one H200.", "DD-PBE0 single point, with a search for lower electronic states, in the DFT code, 4 runs (216 to 232 atoms): 49 to 56 s each on one H200.", "PBEsol single point, with a search for lower electronic states, in the DFT code, 4 runs (216 to 232 atoms): 14 to 22 s each on one H200.", "r²SCAN band edges of the perfect crystal (2 atoms): 3 s on 16 vCPUs (AMD EPYC).", "HSE06 band edges of the perfect crystal (2 atoms): 5 s on 16 vCPUs (AMD EPYC).", "DD-PBE0 band edges of the perfect crystal (2 atoms): 6 s on 16 vCPUs (AMD EPYC).", "PBEsol band edges of the perfect crystal (2 atoms): 3 s on 16 vCPUs (AMD EPYC)."]}